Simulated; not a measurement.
{"formula": "Ag(OH)F", "space_group": "P2_12_12_1", "property": "orbital make-up of the electronic states", "method": {"name": "r²SCAN, with Löwdin's projections of the states", "program": "our DFT code", "known_error": "In our tests on 61 crystals, our DFT code and VASP agreed within 0.05 eV on a centre and 1 point on a share nine times in ten, but another choice of orbitals often changes a share by 10 to 60% of itself, and typically moves a centre by 0.1 eV, or by 0.3 for an early metal's d and 0.7 for a metal's p."}, "notes": ["Our DFT code projects the states on free atoms' orbitals, made orthogonal by Löwdin's method, and our own script averages over energy, so counts and shares are approximate.", "A shell's centre is the mean energy of the middle 80% of its filled states, over all its element's atoms, and its marks are the means around their 10% and 90% points. Its count includes its share of the bonds, so a formally empty shell has one too.", "What a shell has below the lowest energy that is counted, as in the 2s bands of N, O and F, is left out, so its count can be short.", "Energies are from the valence-band top, and states are counted down to −12 eV. A shell may have gaps between its marks, so its centre is a mean and needn't be a level. Weight in a distant band can pull a mark far out, and the centre too.", "The shares of the highest filled and the lowest empty state are means over any states that are degenerate with them. Those within 0.3 eV can differ, since a flatter band nearby can outweigh that state.", "The rest of the states lies in shells that aren't named, such as most elements' outer s, or in no orbital, as between the atoms. Most metals' empty p shells aren't projected on, so their neighbours' counts and shares take in part of that weight.", "The remaining notes are on the crystal's structure and ground state.", "r²SCAN can choose the wrong magnetic order, or give one to a crystal that really has none."], "caution": "The crystal's structure or ground state is in some doubt; see the notes after the results.", "values": {"filled_shells": {"Ag 4d": {"electrons_per_atom": 9.4, "centre_eV": -2.96, "lower_mark_eV": -5.3, "upper_mark_eV": -1.1}, "O 2p": {"electrons_per_atom": 5.0, "centre_eV": -4.46, "lower_mark_eV": -7.0, "upper_mark_eV": -1.3}, "H 1s": {"electrons_per_atom": 0.3, "centre_eV": -6.88, "lower_mark_eV": -7.4, "upper_mark_eV": -4.7}, "F 2p": {"electrons_per_atom": 5.7, "centre_eV": -3.73, "lower_mark_eV": -5.7, "upper_mark_eV": -1.6}}, "shares_within_0.3_eV_of_the_valence_band_top_percent": {"Ag 4d": 47, "O 2p": 35, "F 2p": 15, "the rest": 3}, "shares_within_0.3_eV_of_the_conduction_band_bottom_percent": {"Ag 4d": 52, "O 2p": 33, "F 2p": 9, "the rest": 6}, "shares_of_the_highest_filled_state_percent": {"Ag 4d": 45, "O 2p": 34, "F 2p": 18, "the rest": 3}, "shares_of_the_lowest_empty_state_percent": {"Ag 4d": 56, "O 2p": 26, "F 2p": 9, "the rest": 9}}, "structure": {"cell": {"a": 4.866, "b": 5.37, "c": 6.668}, "sites": [["Ag", "4a", 0.232, 0.0257, 0.1277], ["O", "4a", 0.0028, 0.3709, 0.1217], ["H", "4a", 0.1576, 0.4926, 0.1107], ["F", "4a", 0.0844, 0.3326, 0.6214]], "relaxed_in": "r²SCAN", "starting_structure": "a guess, made by putting other elements into another crystal's structure, and relaxing or resizing it with learned potentials"}, "ground_state": {"method": "r²SCAN", "program": "our DFT code", "energy_above_hull_meV_per_atom": 6, "magnetic_order": "antiferromagnetic"}, "notes_on_the_results": {"notes": ["The remaining notes are on the crystal's structure and ground state.", "Without a U, the gap in r²SCAN of a compound with moments on an open d shell can be several times too narrow."]}, "run_times": {"this_property": ["Our DFT code, r²SCAN single point with density of states (16 atoms, 180 k-points, 1,188-point k-mesh for the density of states, spin-polarised): 5.5 min on 16 vCPUs (Intel Xeon)."]}}